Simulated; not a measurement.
{"title": "Electromigration barriers: the Ta interstitial in Ta2Si", "crystal": {"formula": "Ta2Si", "structure": "CuAl2 type", "space group": "I4/mcm (140)", "r²SCAN conventional cell's edges in Å, and its angles": [6.166, 6.166, 5.051, 90.0, 90.0, 90.0]}, "method": "Plane-wave PAW DFT in our DFT code, in a periodic cell of 96 sites, at the perfect crystal's lattice at 0 K, with no spin–orbit coupling or zero-point energy. The learned potential PET-MAD proposed the starting structures, and gives none of the values. Structures and vibrations are r²SCAN's, without spin, with 0.25 eV of Gaussian smearing and k-points about 0.25 Å⁻¹ apart. Energies are single points on an interpolated mesh that is three times as fine, extrapolated from 0.15 eV of smearing to none, each with a search for lower electronic and magnetic states at 0.36 Å⁻¹. PBEsol and RPBE take those structures, scaled to their own volumes of the crystal. The smooth cutoff's middle is 360 eV in r²SCAN and 360 eV in the others. Each energy is corrected to zero pressure, by r²SCAN's stress and bulk modulus. The vibrations of the saddle of hop 2, the saddle of hop 3, the saddle of hop 4, the saddle of hop 5, the saddle of hop 6 and the saddle of hop 8 were run separately, in 70 minutes on an H100, and aren't among its listed runs.", "lab_check": "This method missed its lab check. The main method differed from the measured values of 12 energies of vacancies' formation and migration by 12% on average; 5 elements' activation energies of self-diffusion by 3% on average; 5 elements' diffusion coefficients at high temperatures by a factor of 6.9 on average (all too low); 7 tracers' activation energies in compounds by 27% on average (5 too high); and 4 tracers' diffusion coefficients in compounds by a factor of 110 on average (all too low). Those are in Al, Co, Cu, Mo, MoSi2, Ni2Si, Ni3Al, NiAl, TiAl and W, and we found no firm value for Ru, Rh or Ir. Only the compounds' tracers were outside our limits. Compounds were taken as exactly stoichiometric, though a slight excess of one element can move their energies by more than these misses.", "our_tests": "In r²SCAN, in five or six crystals of high symmetry, cells of over twice the size moved 24 single defects' formation energies by 2% on average (0.13 eV at most), and 10 vacancies' barriers by 2% (0.08 eV). One of those cells' 9 searches for an interstitial missed its lowest form, by 0.2 eV. Denser k-points moved such energies by under 1% on average, and prefactors by up to threefold. A second search, on another potential, repeated 20 of 20 defects' barriers, and VASP's single points differed on 13 by under 1% on average (0.04 eV at most). A search can still miss a lower form or route. ", "about": "As this defect travels it carries 1 Ta atom with it. A migration barrier is the highest saddle of the lowest route found on which the defect advances without end, over the lowest form that has the same atoms, which needn't lie on that route. How much it carries depends on its number too, so the activation energy adds its formation energy, with atoms taken from or given to the bulk. That is an effective energy at 300 °C, with the chemical potentials that the bulk's single defects set at the exact composition. Rates are from classical harmonic transition-state theory, with the forms in equilibrium with each other, and are poor for barriers under about 0.15 eV. All methods use r²SCAN's vibrations of all the free atoms, in which any mode under 1.0 THz counts as that, but for a saddle's unstable one. Diffusion is that of a walk on the listed hops. A hop with no prefactor of its own takes that of r²SCAN's limiting one, and a form with no vibrations of its own takes the entropy of r²SCAN's lowest. The walk's count of parallel paths can be threefold off. The temperatures stand for a working chip, an accelerated test and the hottest step in making its wiring, at zero pressure. The current's force isn't calculated here. Lengths are in Å, volumes in Å³, charges in e and moments in μB. Bader charges are rough, and are left out where the program found their basins unstable. In r²SCAN the Ta interstitial rests at 0 K as Ta on Si's site and Si interstitial, which is 0.66 eV lower, and its barrier counts from there.", "search": {"about": "The potential tried the extra atom's hops, alone and in exchange with a neighbour. The defect could have at most two further misplaced atoms or empty sites, within about 5 Å. It sought no saddle over 7 eV. r²SCAN screened the likely hops by single points, and refined the lowest routes by climbing-image elastic bands.", "on the potential": {"forms": 5, "elastic bands": 463}, "in r²SCAN": {"single points": 15, "relaxations": 9, "elastic bands": 13}}, "effective formation energy of its lowest form, eV": {"r²SCAN": 7.52, "PBEsol": 7.12, "RPBE": 6.94, "spread": "0.58 eV, or 8% of their mean size"}, "binding energy of form 1 against its parts far apart (Ta on Si's site and Si interstitial), in eV, positive if bound": {"r²SCAN": 1.44, "PBEsol": 1.32, "RPBE": 1.35}, "supercell": [[0.0, 12.332, 0.0], [-12.332, 0.0, 0.0], [-6.166, 6.166, 10.1026]], "perfect crystal, in r²SCAN": {"Si": {"mean Bader charge": -1.37, "mean Bader volume": 16.1}, "Ta": {"mean Bader charge": 0.68, "mean Bader volume": 16.0}}, "forms, with energies over each method's lowest": [{"form": 1, "energy, eV": {"r²SCAN": 0.0, "PBEsol": 0.0, "RPBE": 0.0}, "in r²SCAN": {"parts": [{"part": "Ta on Si's site", "neighbours": {"Si": "1 at 2.49, 2 at 2.55", "Ta": "2 at 2.69, 1 at 2.72, 3 at 2.75, 1 at 2.81, 1 at 2.90"}, "Bader charge": -0.19, "Bader volume": 16.1}, {"part": "Si interstitial", "neighbours": {"Ta": "1 at 2.25, 2 at 2.32, 1 at 2.49, 1 at 2.58, 1 at 2.59", "Si": "1 at 2.60, 1 at 2.63, 1 at 2.66"}, "Bader charge": -0.63, "Bader volume": 13.1}], "the parts' distances from each other, from an antisite's lattice site": [2.58], "other atoms far off any site, with that distance": [["Ta", 0.75]], "structure": {"elements, in order": "Si32Ta65", "positions": [[-6.1656, 12.3665, 1.2341], [-12.2518, 12.2916, 3.8255], [-12.2541, 12.2895, 1.2248], [-9.2768, 15.4319, 6.3413], [-9.2987, 3.0872, 3.8149], [-6.1772, 6.2047, 3.8175], [-6.1726, 6.2, 1.238], [-15.4139, 15.4551, 6.3272], [-3.1216, 3.07, 3.7779], [-12.3337, 6.1579, 3.7893], [-12.3354, 6.1539, 1.2615], [-12.3361, 6.17, 8.8468], [-12.3299, 6.1609, 6.3242], [-9.2462, 9.2459, 6.3326], [-9.2426, 9.251, 3.7858], [-6.1683, 6.1684, 8.8411], [-6.1915, 6.1797, 6.3253], [-15.4009, 9.2413, 6.3244], [-3.0352, 9.1529, 3.8389], [-9.2984, 3.1065, 1.2166], [-15.4299, 9.2631, 8.8235], [-12.3534, 12.3436, 8.8232], [-12.329, 12.3302, 6.308], [-3.1169, 3.0772, 1.2736], [-9.2513, 9.2586, 8.8448], [-6.166, 12.3239, 8.8317], [-6.1691, 12.338, 6.332], [-9.2517, 9.2528, 1.2457], [-15.4094, 15.4207, 8.8307], [-3.0315, 9.152, 1.202], [-9.249, 15.4069, 8.8395], [-4.1207, 13.3235, 2.5753], [-4.079, 1.0156, -0.0188], [-4.0475, 11.0063, 2.494], [-5.6661, 2.6235, 2.4511], [-5.1608, 4.1203, -0.0297], [-10.2432, 1.0129, -0.0342], [-10.2206, 11.314, 2.5238], [-11.3304, 2.0639, 2.5207], [-11.351, 4.0866, -0.0122], [-7.4373, 4.3305, 2.5331], [-7.216, 14.4747, 5.1151], [-8.2986, 5.2081, 5.1056], [-8.258, 7.1913, 2.5154], [-4.0961, 7.1391, -0.0373], [-4.0643, 5.1843, 2.5283], [-5.1276, 8.235, 2.5251], [-5.1712, 10.2343, -0.0209], [-13.3584, 4.0618, 2.5295], [-13.3178, 14.4344, 5.064], [-14.4035, 5.1572, 5.046], [-2.0718, 7.1286, 2.5235], [-10.27, 7.1812, -0.0046], [-10.2805, 5.171, 2.5247], [-11.3256, 8.2372, 2.5203], [-11.3215, 10.2405, -0.0196], [-10.2691, 7.1858, 5.0516], [-10.2613, 5.1656, 7.5961], [-11.327, 8.2387, 7.5806], [-11.3164, 10.2308, 5.0664], [-7.1566, 10.2405, 2.4823], [-7.189, 8.2546, 5.0583], [-8.2625, 11.3181, 5.0752], [-8.2975, 13.348, 2.4636], [-4.0919, 7.1376, 5.0923], [-16.4347, 5.1742, 7.5799], [-5.1626, 8.2405, 7.5776], [-5.1624, 10.1953, 5.089], [-13.3086, 10.2271, 2.5174], [-13.3104, 8.2233, 5.0671], [-14.376, 11.2802, 5.0405], [-1.7956, 13.3253, 2.5267], [-13.3337, 10.2564, 7.5673], [-7.1938, 2.1028, -0.0527], [-8.2858, 5.2087, -0.0583], [-14.4088, 13.3566, 7.5551], [-10.231, 13.3449, 5.0807], [-10.2707, 11.3276, 7.5826], [-11.3359, 14.4067, 7.5806], [-11.3436, 4.0942, 5.0622], [-7.1691, 10.2455, 7.5945], [-1.0037, 2.0833, -0.004], [-2.0756, 5.1548, 0.0024], [-8.2585, 13.3331, 7.5997], [-3.9967, 13.3414, 5.1525], [-16.4118, 11.3297, 7.5841], [-5.1647, 14.4251, 7.6031], [-5.1674, 4.1199, 5.0728], [-13.3321, 16.4247, 7.5792], [-7.174, 8.2502, -0.014], [-8.2534, 11.3339, -0.0268], [-14.4085, 7.1712, 7.5766], [-7.1794, 16.4303, 7.5914], [-0.9795, 8.2218, -0.0185], [-2.0531, 11.3022, -0.0058], [-8.2486, 7.1777, 7.5987], [-6.1096, 12.4201, 3.7797]]}}}, {"form": 2, "energy, eV": {"r²SCAN": 0.66, "PBEsol": 0.65, "RPBE": 0.81}, "in r²SCAN": {"parts": [{"part": "Ta interstitial", "neighbours": {"Ta": "4 at 2.41", "Si": "4 at 2.95"}}]}}, {"form": 3, "energy, eV": {"r²SCAN": 1.26, "PBEsol": 1.15, "RPBE": 1.34}, "in r²SCAN": {"parts": [{"part": "Ta interstitial", "neighbours": {"Ta": "1 at 2.30, 2 at 2.42, 1 at 2.57, 1 at 2.80", "Si": "2 at 2.55, 2 at 2.75"}}], "other atoms far off any site, with that distance": [["Ta", 0.75]]}}, {"form": 4, "energy, eV": {"r²SCAN": 1.28, "PBEsol": 1.13, "RPBE": 1.33}, "in r²SCAN": {"parts": [{"part": "Ta interstitial", "neighbours": {"Ta": "2 at 2.40, 1 at 2.45, 1 at 2.61, 1 at 2.81", "Si": "2 at 2.68, 2 at 2.86"}}], "other atoms far off any site, with that distance": [["Ta", 0.67], ["Ta", 0.67]]}}], "hops, with energies likewise": [{"hop": 1, "from form": 2, "to form": 4, "moves": ["Ta goes 1.7 Å, from Ta's site to off the sites", "Ta goes 1.58 Å along about ⟨-112⟩, from off the sites to Ta's site"], "saddle, eV": {"r²SCAN": 1.42, "PBEsol": 1.3, "RPBE": 1.47}, "r²SCAN Vineyard prefactor from form 1, THz": 2.8, "note": "To within 0.15 Å, its saddle is also that of hops 2 and 3, and they share its rate in the diffusion."}, {"hop": 2, "from form": 4, "to form": 2, "moves": ["Ta goes 1.82 Å along about ⟨-221⟩, from off the sites to Ta's site", "Ta goes 1.55 Å along about ⟨1-12⟩, from Ta's site to off the sites"], "saddle, eV": {"r²SCAN": 1.42, "PBEsol": 1.3, "RPBE": 1.47}, "r²SCAN Vineyard prefactor from form 1, THz": 2.8, "note": "To within 0.15 Å, its saddle is also that of hops 1 and 3, and they share its rate in the diffusion."}, {"hop": 3, "from form": 2, "to form": 3, "moves": ["Ta goes 1.3 Å, from off the sites to Ta's site", "Ta goes 1.26 Å, from Ta's site to off the sites"], "saddle, eV": {"r²SCAN": 1.42, "PBEsol": 1.3, "RPBE": 1.47}, "r²SCAN Vineyard prefactor from form 1, THz": 2.8, "note": "To within 0.15 Å, its saddle is also that of hops 1 and 2, and they share its rate in the diffusion."}, {"hop": 4, "from form": 4, "to form": 2, "moves": ["Ta goes 1.43 Å along about ⟨-112⟩"], "saddle, eV": {"r²SCAN": 1.47, "PBEsol": 1.35, "RPBE": 1.55}, "r²SCAN Vineyard prefactor from form 1, THz": 10.0, "note": "To within 0.15 Å, its saddle is also that of hops 5, 6 and 7, and they share its rate in the diffusion."}, {"hop": 5, "from form": 4, "to form": 2, "moves": ["Ta goes 1.79 Å"], "saddle, eV": {"r²SCAN": 1.47, "PBEsol": 1.35, "RPBE": 1.55}, "r²SCAN Vineyard prefactor from form 1, THz": 10.0, "note": "To within 0.15 Å, its saddle is also that of hops 4, 6 and 7, and they share its rate in the diffusion."}, {"hop": 6, "from form": 2, "to form": 2, "moves": ["Ta goes 3.18 Å along about ⟨1-11⟩, from off the sites to Ta's site", "Ta goes 1.95 Å, from Ta's site to off the sites"], "saddle, eV": {"r²SCAN": 1.47, "PBEsol": 1.35, "RPBE": 1.55}, "r²SCAN Vineyard prefactor from form 1, THz": 10.0, "note": "To within 0.15 Å, its saddle is also that of hops 4, 5 and 7, and they share its rate in the diffusion."}, {"hop": 7, "from form": 2, "to form": 3, "moves": ["Ta goes 1.71 Å along about ⟨1-11⟩"], "saddle, eV": {"r²SCAN": 1.47, "PBEsol": 1.35, "RPBE": 1.55}, "r²SCAN Vineyard prefactor from form 1, THz": 10.0, "note": "To within 0.15 Å, its saddle is also that of hops 4, 5 and 6, and they share its rate in the diffusion."}, {"hop": 8, "from form": 4, "to form": 4, "moves": ["Ta goes 1.37 Å, from off the sites to Ta's site", "Ta goes 1.37 Å, from Ta's site to off the sites"], "saddle, eV": {"r²SCAN": 1.51, "PBEsol": 1.36, "RPBE": 1.54}, "r²SCAN Vineyard prefactor from form 1, THz": 3.4}], "directions": {"in the basal plane": {"the hops in one period of r²SCAN's route, each in some orientation and sense": [7, 3], "limiting hop": {"r²SCAN": 7, "PBEsol": 7, "RPBE": 8}, "migration barrier, eV": {"r²SCAN": 1.47, "PBEsol": 1.35, "RPBE": 1.54, "spread": "0.19 eV, or 13% of their mean size"}, "form 1 isn't on this route, whose barrier from its own lowest form is, in eV": {"r²SCAN": 0.81, "PBEsol": 0.7, "RPBE": 0.74}, "each method's limiting saddle over the plain Ta interstitial, eV": {"r²SCAN": 0.81, "PBEsol": 0.7, "RPBE": 0.73}, "activation energy, with its formation, eV": {"r²SCAN": 8.99, "PBEsol": 8.47, "RPBE": 8.49, "spread": "0.52 eV, or 6% of their mean size"}, "r²SCAN migration volume": -1.3, "rates": {"r²SCAN unstable mode, i THz": 1.9, "r²SCAN Vineyard prefactor from form 1, in the fixed cell, THz": 10.0, "prefactor with thermal expansion, as used, THz": 6.8, "prefactor in a method with another limiting hop or lowest form, from r²SCAN's vibrations of those, with thermal expansion, as used, THz": {"RPBE": 3.0}, "log10 of the passages over one such saddle each way, per second, over the number of defects in the lowest form": {"100 °C": {"r²SCAN": -7.0, "PBEsol": -5.4, "RPBE": -8.4, "spread": 3.0}, "300 °C": {"r²SCAN": -0.1, "PBEsol": 1.0, "RPBE": -1.1, "spread": 2.1}, "400 °C": {"r²SCAN": 1.9, "PBEsol": 2.7, "RPBE": 0.9, "spread": 1.8}}}, "log10 of the defect's own diffusion coefficient at 300 °C, in cm²/s": {"r²SCAN": -15.4, "PBEsol": -14.3, "RPBE": -16.0}, "limiting saddle, in r²SCAN": {"moving atoms": [{"element": "Ta", "off the straight line": 0.15, "neighbours": {"Ta": "1 at 2.36, 2 at 2.38, 1 at 2.51, 1 at 2.92", "Si": "2 at 2.54"}, "Bader charge": -0.17, "Bader volume": 15.7}], "structure": {"elements, in order": "Si32Ta65", "positions": [[-6.202, 12.3071, 3.755], [-6.1346, 12.2964, 1.247], [-12.4874, 12.4106, 3.885], [-12.3895, 12.3761, 1.2541], [-9.2518, 15.43, 6.3321], [-9.3276, 3.2384, 3.885], [-6.1696, 6.1681, 3.801], [-6.1728, 6.1415, 1.2394], [-15.4508, 15.3966, 6.2926], [-3.1008, 3.093, 3.7825], [-12.342, 6.1838, 3.7825], [-12.3541, 6.1797, 1.2638], [-12.2196, 6.1939, 8.7764], [-12.3135, 6.2018, 6.2926], [-9.2366, 9.2531, 6.3038], [-9.2241, 9.285, 3.755], [-6.1348, 6.1718, 8.8655], [-6.143, 6.18, 6.3331], [-15.429, 9.226, 6.3331], [-3.0851, 9.2526, 3.801], [-9.2932, 3.1405, 1.2541], [-15.4209, 9.2178, 8.8655], [-12.3276, 12.3009, 8.8296], [-12.347, 12.3348, 6.332], [-3.0967, 3.1051, 1.2638], [-9.2545, 9.2539, 8.8387], [-6.1708, 12.3375, 8.8387], [-6.1701, 12.3196, 6.3039], [-9.2134, 9.2176, 1.2469], [-15.4429, 15.3027, 8.7765], [-3.0585, 9.2558, 1.2394], [-9.2179, 15.4106, 8.8297], [-4.0781, 1.0229, 0.0158], [-4.0912, 11.3353, 2.5205], [-5.1747, 2.0846, 2.5418], [-5.1839, 4.0601, -0.0051], [-10.1941, 0.945, 0.0431], [-10.6611, 11.2771, 2.7727], [-11.35, 2.101, 2.5535], [-11.3475, 4.1062, 0.0019], [-7.1997, 4.1203, 2.5402], [-7.1363, 14.4582, 5.1358], [-8.2255, 5.2066, 5.1004], [-8.2523, 7.1742, 2.5205], [-4.0615, 7.1445, -0.029], [-4.0938, 5.1663, 2.5188], [-5.0402, 8.1232, 2.5126], [-5.1149, 10.2372, -0.074], [-13.3461, 4.0971, 2.5323], [-13.3736, 14.4408, 5.071], [-14.4145, 5.1655, 5.0254], [-2.0833, 7.1768, 2.5188], [-10.2719, 7.1611, 0.0158], [-10.2732, 5.2166, 2.5222], [-11.3336, 8.2577, 2.5418], [-11.2724, 10.2785, 0.0305], [-10.2482, 7.1881, 5.0413], [-10.2023, 5.1731, 7.5485], [-11.3157, 8.2697, 7.5637], [-11.3752, 10.2193, 5.1358], [-6.8353, 9.9183, 2.5101], [-7.1768, 8.2478, 5.0559], [-8.2549, 11.3379, 5.0252], [-8.194, 13.7441, 2.7727], [-4.078, 7.161, 5.0759], [-16.416, 5.1313, 7.5658], [-5.154, 8.237, 7.6109], [-5.1648, 10.2599, 5.0559], [-13.3693, 10.2827, 2.5402], [-13.3634, 8.2451, 5.04], [-14.4556, 11.3085, 5.1004], [-2.1336, 13.3562, 2.5222], [-13.3585, 10.2436, 7.5945], [-7.1955, 2.0234, 0.0305], [-8.2599, 5.1639, -0.0196], [-14.4221, 13.2853, 7.5485], [-10.294, 13.377, 5.0724], [-10.2537, 11.3209, 7.5776], [-11.2948, 14.3778, 7.5866], [-11.3578, 4.1246, 5.071], [-7.1773, 10.2603, 7.5759], [-1.0232, 2.0985, 0.002], [-2.0718, 5.1548, -0.0123], [-8.2379, 13.3367, 7.5776], [-4.1051, 13.3312, 5.0413], [-16.4398, 11.2963, 7.5853], [-5.1867, 14.3987, 7.5637], [-5.162, 4.1144, 5.04], [-13.2772, 16.3602, 7.4242], [-7.1542, 8.1979, -0.074], [-8.0413, 11.1243, -0.4898], [-14.3803, 7.1669, 7.5658], [-7.1606, 16.4415, 7.5945], [-0.9771, 8.2669, -0.0052], [-2.0809, 11.3429, -0.0196], [-8.2134, 7.1908, 7.5853], [3.802, -0.719, 1.766]]}}}, "along c": {"the hops in one period of r²SCAN's route, each in some orientation and sense": [1, 2, 1, 2], "limiting hop": {"r²SCAN": 1, "PBEsol": 1, "RPBE": 1}, "migration barrier, eV": {"r²SCAN": 1.42, "PBEsol": 1.3, "RPBE": 1.47, "spread": "0.17 eV, or 12% of their mean size"}, "form 1 isn't on this route, whose barrier from its own lowest form is, in eV": {"r²SCAN": 0.76, "PBEsol": 0.65, "RPBE": 0.66}, "activation energy, with its formation, eV": {"r²SCAN": 8.94, "PBEsol": 8.42, "RPBE": 8.41, "spread": "0.53 eV, or 6% of their mean size"}, "r²SCAN migration volume": -0.2, "rates": {"r²SCAN unstable mode, i THz": 1.7, "r²SCAN Vineyard prefactor from form 1, in the fixed cell, THz": 2.8, "prefactor with thermal expansion, as used, THz": 2.7, "log10 of the passages over one such saddle each way, per second, over the number of defects in the lowest form": {"100 °C": {"r²SCAN": -6.7, "PBEsol": -5.1, "RPBE": -7.4, "spread": 2.3}, "300 °C": {"r²SCAN": -0.1, "PBEsol": 1.0, "RPBE": -0.5, "spread": 1.5}, "400 °C": {"r²SCAN": 1.8, "PBEsol": 2.7, "RPBE": 1.4, "spread": 1.3}}}, "log10 of the defect's own diffusion coefficient at 300 °C, in cm²/s": {"r²SCAN": -15.8, "PBEsol": -14.8, "RPBE": -16.4}, "limiting saddle, in r²SCAN": {"moving atoms": [{"element": "Ta", "off the straight line": 0.1, "neighbours": {"Ta": "1 at 2.21, 1 at 2.52, 2 at 2.62", "Si": "2 at 2.48, 2 at 2.74"}, "Bader charge": -0.1, "Bader volume": 15.4}, {"element": "Ta", "off the straight line": 0.0, "neighbours": {"Ta": "1 at 2.21, 1 at 2.47, 2 at 2.62", "Si": "2 at 2.80"}, "Bader charge": 0.04, "Bader volume": 16.4}], "structure": {"elements, in order": "Si32Ta65", "positions": [[-6.1572, 12.3195, 3.802], [-6.21, 12.3171, 1.2401], [-12.3826, 12.3397, 3.8255], [-12.3775, 12.3302, 1.314], [-9.2388, 15.4017, 6.3157], [-9.2567, 3.1336, 3.8255], [-6.1643, 6.1735, 3.7908], [-6.1428, 6.1362, 1.2861], [-15.4504, 15.3866, 6.2926], [-3.0919, 3.0852, 3.7887], [-12.3342, 6.175, 3.7887], [-12.3421, 6.1714, 1.2782], [-12.1943, 6.2131, 8.7603], [-12.3035, 6.2016, 6.2925], [-9.2326, 9.2458, 6.309], [-9.2364, 9.2403, 3.802], [-6.1961, 6.1553, 8.8208], [-6.1453, 6.1661, 6.3242], [-15.4152, 9.2284, 6.3242], [-3.0905, 9.2473, 3.7909], [-9.2471, 3.1285, 1.314], [-15.4043, 9.2791, 8.8208], [-12.3124, 12.2789, 8.8235], [-12.3186, 12.3218, 6.3157], [-3.0884, 3.0932, 1.2781], [-9.2452, 9.2472, 8.8493], [-6.1641, 12.3283, 8.8493], [-6.1627, 12.3157, 6.309], [-9.234, 9.2931, 1.2401], [-15.4621, 15.2772, 8.7603], [-3.0531, 9.2258, 1.286], [-9.1959, 15.3955, 8.8235], [-4.0729, 1.0085, 0.0346], [-4.1008, 11.3288, 2.5159], [-5.1624, 2.0716, 2.5421], [-5.1641, 4.0656, 0.0048], [-10.6055, 1.3565, 0.003], [-10.3471, 11.2828, 2.6959], [-11.3623, 2.1134, 2.6109], [-11.3307, 4.1182, 0.0158], [-7.1621, 4.0959, 2.5515], [-7.1578, 14.4259, 5.0777], [-8.2208, 5.1759, 5.0689], [-8.2458, 7.1839, 2.5159], [-4.0725, 7.1555, 0.0113], [-4.0864, 5.1601, 2.5376], [-5.1613, 8.2443, 2.5337], [-5.0087, 10.2474, -0.0081], [-13.351, 4.1021, 2.54], [-13.3627, 14.3961, 5.0472], [-14.4234, 5.1744, 5.0479], [-2.077, 7.1695, 2.5375], [-10.2575, 7.156, 0.0346], [-10.2484, 5.1928, 2.5396], [-11.3205, 8.2455, 2.5421], [-11.3613, 10.2255, 0.0161], [-10.247, 7.1728, 5.0447], [-10.1771, 5.163, 7.5295], [-11.2967, 8.2641, 7.563], [-11.3428, 10.2408, 5.0777], [-7.1852, 10.2682, 2.5062], [-7.1638, 8.2344, 5.0496], [-8.2383, 11.3214, 5.074], [-8.1997, 13.4302, 2.6959], [-4.0897, 7.1727, 5.0432], [-16.3979, 5.1394, 7.6253], [-5.1834, 8.2665, 7.5332], [-5.1514, 10.2469, 5.0496], [-13.3449, 10.2451, 2.5515], [-13.3529, 8.2388, 5.0534], [-14.4249, 11.3039, 5.0689], [-2.1098, 13.3314, 2.5396], [-13.329, 10.236, 7.56], [-7.1424, 2.1124, 0.0161], [-8.234, 5.1561, 0.0076], [-14.412, 13.2601, 7.5295], [-10.2607, 13.3437, 5.0681], [-10.2411, 11.3065, 7.5797], [-11.2681, 14.3512, 7.6031], [-11.3131, 4.1139, 5.0472], [-7.1755, 10.2586, 7.5903], [-1.0351, 2.0817, 0.0157], [-2.0817, 5.1648, 0.009], [-8.2234, 13.3242, 7.5797], [-4.0897, 13.3301, 5.0448], [-16.4321, 11.3232, 7.5701], [-5.181, 14.3798, 7.563], [-5.1557, 4.1039, 5.0534], [-13.1991, 16.2823, 7.2329], [-7.1644, 8.0917, -0.0081], [-7.5561, 10.639, -0.4617], [-14.3884, 7.1489, 7.6252], [-7.153, 16.412, 7.56], [-0.9825, 8.2471, 0.0048], [-2.0731, 11.317, 0.0076], [-8.2402, 7.1832, 7.5701], [3.4138, -0.3306, 0.624]]}}}}, "for reference, copper's vacancy, calculated alike": {"migration barrier, eV": {"r²SCAN": 0.81, "PBEsol": 0.82, "RPBE": 0.69}, "activation energy, with its formation, eV": {"r²SCAN": 1.96, "PBEsol": 2.07, "RPBE": 1.68}}, "doubts": ["Some of these results are doubtful; see the notes after them."], "notes_on_the_results": {"doubts": ["The potential's search left paths untried or unsettled that might be lower in the basal plane."]}, "run_times": ["r²SCAN relaxation of the crystal, and its stresses in each functional, in our DFT code (6 atoms): 77 s on 16 vCPUs (AMD EPYC).", "r²SCAN relaxation in our DFT code, 5 runs (96 to 97 atoms): 20 to 172 s each on 16 vCPUs (AMD EPYC).", "r²SCAN single point, with a search for lower electronic states, in our DFT code (96 atoms): 628 s on 16 vCPUs (AMD EPYC).", "PBEsol single point, with a search for lower electronic states, in our DFT code (96 atoms): 270 s on 16 vCPUs (AMD EPYC).", "RPBE single point, with a search for lower electronic states, in our DFT code (96 atoms): 248 s on 16 vCPUs (AMD EPYC).", "r²SCAN vibrations in our DFT code, 3 runs (96 to 97 atoms): 15 to 914 s each on one H200.", "search for forms and paths on a learned potential (97 atoms): 5,610 s on 16 vCPUs (AMD EPYC).", "r²SCAN single points on proposed structures in our DFT code, 3 runs (97 atoms): 15 to 24 s each on one H200.", "r²SCAN relaxation in our DFT code, 5 runs (97 atoms): 9 to 16 s each on one H200.", "r²SCAN climbing-image elastic band in our DFT code, 13 runs (97 atoms): 26 to 90 s each on one H200.", "r²SCAN single point, with a search for lower electronic states, in our DFT code, 11 runs (97 atoms): 22 to 29 s each on one H200.", "PBEsol single point, with a search for lower electronic states, in our DFT code, 12 runs (97 atoms): 15 to 31 s each on one H200.", "RPBE single point, with a search for lower electronic states, in our DFT code, 12 runs (97 atoms): 16 to 27 s each on one H200.", "r²SCAN single point, with a search for lower electronic states, in our DFT code (97 atoms): 25 s on one H100.", "r²SCAN vibrations, for some of the atoms, in our DFT code, 8 runs (97 atoms): 5,558 to 10,723 s each on 16 vCPUs (AMD EPYC, Intel Xeon)."]}